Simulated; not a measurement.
{"formula": "NiPtSn2", "space_group": "P-3m1", "property": "orbital make-up of the electronic states", "method": {"name": "r²SCAN, with Löwdin's projections of the states", "program": "our DFT code", "known_error": "In our tests on 61 crystals, our DFT code and VASP agreed within 0.05 eV on a centre and 1 point on a share nine times in ten, but another choice of orbitals often changes a share by 10 to 60% of itself, and typically moves a centre by 0.1 eV, or by 0.3 for an early metal's d and 0.7 for a metal's p."}, "notes": ["Our DFT code projects the states on free atoms' orbitals, made orthogonal by Löwdin's method, and our own script averages over energy, so counts and shares are approximate.", "A shell's centre is the mean energy of the middle 80% of its filled states, over all its element's atoms, and its marks are the means around their 10% and 90% points. Its count includes its share of the bonds, so a formally empty shell has one too.", "Energies are from the Fermi level, and states are counted down to −12 eV, or −17 for Sn 5s and Sn 5p. A shell may have gaps between its marks, so its centre is a mean and needn't be a level. Weight in a distant band can pull a mark far out, and the centre too.", "Densities of states are of both spins, and are converged to about 5%, except beside narrow peaks and in dips. Those at the Fermi level are averaged over about 0.1 eV, so beside a steep edge they take in its tail.", "The rest of the states lies in shells that aren't named, such as most elements' outer s, or in no orbital, as between the atoms. Most metals' empty p shells aren't projected on, so their neighbours' counts and shares take in part of that weight.", "These states are calculated without spin–orbit coupling, which would split Pt 5d and Sn 5p."], "values": {"filled_shells": {"Ni 3d": {"electrons_per_atom": 8.9, "centre_eV": -1.97, "lower_mark_eV": -3.6, "upper_mark_eV": -1.1}, "Pt 5d": {"electrons_per_atom": 9.0, "centre_eV": -3.81, "lower_mark_eV": -5.6, "upper_mark_eV": -2.0}, "Sn 5s": {"electrons_per_atom": 1.5, "centre_eV": -7.59, "lower_mark_eV": -10.0, "upper_mark_eV": -2.5}, "Sn 5p": {"electrons_per_atom": 2.6, "centre_eV": -3.6, "lower_mark_eV": -7.4, "upper_mark_eV": -0.7}}, "states_at_the_fermi_level_per_eV_per_atom": 0.41, "mean_states_per_eV_per_atom_in_ranges_from_the_fermi_level": {"−1.5 to 0 eV": 0.71, "−0.3 to 0 eV": 0.43, "0 to 0.3 eV": 0.39, "0 to 1.5 eV": 0.35}, "shares_at_the_fermi_level_percent": {"Sn 5p": 46, "Ni 3d": 27, "Pt 5d": 14, "Sn 5s": 7, "the rest": 7}, "states_at_the_fermi_level_per_eV_per_atom_of_its_element": {"Ni 3d": 0.45, "Pt 5d": 0.22, "Sn 5s": 0.055, "Sn 5p": 0.37}}, "structure": {"cell": {"a": 4.049, "c": 5.244}, "sites": [["Ni", "1a", 0, 0, 0], ["Pt", "1b", 0, 0, 0.5], ["Sn", "2d", "1/3", "2/3", 0.2315]], "relaxed_in": "r²SCAN", "starting_structure": "a guess, made by putting other elements into another crystal's structure, and relaxing or resizing it with learned potentials"}, "ground_state": {"method": "r²SCAN", "program": "our DFT code", "energy_above_hull_meV_per_atom": 0, "magnetic_order": "none"}, "notes_on_the_results": {"notes": ["Within 1.5 eV of the Fermi level the density of states, per eV and atom and averaged over about 0.1 eV, is highest (1.98) at −1.40 eV. It stays above half of that from −2.53 to −1.27 eV, which reaches beyond those 1.5 eV. Within 1.5 eV of the Fermi level it is lowest (0.30) at +1.05 eV."]}, "run_times": {"this_property": ["Our DFT code, r²SCAN single point with density of states (4 atoms, 700 k-points, 4,693-point k-mesh for the density of states): 48 s on 4 vCPUs (AMD EPYC)."]}}